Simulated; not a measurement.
{"material": "P6₃mc CdS(11-20) on Pnnm OsSb₂(010)", "family": "junctions of semiconductors and insulators", "design": {"substrate": "OsSb2", "film": "CdS", "fit": 1}, "method": "One abrupt interface between two stoichiometric slabs in vacuum, at 0 K, with the film strained to the substrate. Indices are on the axes of each space group's standard setting. Each crystal was relaxed beforehand in r²SCAN+rVV10 in VASP. The learned potential PET-MAD ranked its faces and endings, and with D3 chose the arrangement, and but for magnetic metals and some other magnets set the film's thinning and inner displacements and each slab's far face, which DFT holds as they are. r²SCAN+rVV10 in our DFT code (PAW, 480 eV, dipole correction) relaxed up to 6 Å on each side of the interface, and the same atoms of each slab alone, for up to three pairs of endings. The values are those of the pair with the highest work of separation less the cost of its two cuts, which is the potential's less what the bare slabs gain in DFT. Band edges are those of the unstrained bulk crystals in HSE06, plus any spin–orbit shift from r²SCAN in VASP, lined up by the atoms' potentials in each slab's middle, and followed to the interface along any field there.", "check_against_measurements": {"summary": "The valence offsets were compared with published measurements on 103 pairs, whatever face was measured, and the conduction offsets on 40, many of them derived from measured gaps. They were 0.91 and 0.93 eV off (root mean square). Half of the valence offsets were within 0.38 eV, but 19 missed by over 1 eV, and the worst by 3.9 eV. Sorted afterwards, those with a face that is said to be made neutral by a partly filled plane, or with a warning of a field, did no better than predicting no change, and those with a gap of over 6 eV were about 1.2 eV off. The work and the dipole are unchecked. About a fifth of the library was added after this comparison: most of its magnets, ordered alloys and semimetals, every crystal of over 24 atoms, and those with Pr, Nd or a noble gas.", "properties": {"valence offset": {"bar": "missed, with a mean error in a change of 0.92 eV, against a bar of 0.35 and 1.76 for predicting no change", "least_change_taken_as_resolved": "0.95 eV"}, "conduction offset": {"bar": "missed, with a mean error in a change of 0.70 eV, against a bar of 0.35 and 1.42 for predicting no change", "least_change_taken_as_resolved": "0.95 eV"}}}, "warnings": ["Nothing tests how far the two crystals would react in time, or whether this interface could be grown. Other faces, endings or oxygen contents can give very different values."], "caution": "Some of these results are doubtful; see the notes after them.", "substrate": {"formula": "OsSb2", "space_group": "Pnnm", "lattice_lengths_A": [5.95, 6.703, 3.226], "face": "(010)", "cells_in_the_ending": 1, "outer_planes_before_relaxing": "Sb, Os at 0.9 Å, Sb at 1.9 Å", "on_the_relaxed_bare_face": "each element's outermost atom lies at a depth of 0.0 Å for Sb and 1.2 Å for Os", "hse06_gap_eV": 0.88, "r2scan_rvv10_gap_without_spin_orbit_coupling_eV": 0.51, "spin_orbit_coupling_included": true, "bare_ionisation_energy_eV": 5.51, "bare_electron_affinity_eV": 4.63}, "film": {"formula": "CdS", "space_group": "P6_3mc", "lattice_lengths_A": [4.149, 4.149, 6.761], "face": "(11-20)", "cells_in_the_ending": 1, "outer_planes_before_relaxing": "Cd₂S₂, Cd₂S₂ at 2.1 Å", "on_the_relaxed_bare_face": "each element's outermost atom lies at a depth of 0.0 Å for S and 0.6 Å for Cd", "note": "The lattice lengths are the unstrained crystal's, and the bare levels the strained film's.", "hse06_gap_eV": 2.19, "r2scan_rvv10_gap_without_spin_orbit_coupling_eV": 1.59, "spin_orbit_coupling_included": true, "bare_ionisation_energy_eV": 6.65, "bare_electron_affinity_eV": 4.46}, "fit": "2 cells of CdS(11-20) on 5 of OsSb₂(010), with [0001] along [101], in 96.0 Å² and 177 atoms; the film is strained by +2.7% and −3.9% in the plane and +0.8% along its normal", "values": {"valence_offset_eV": -1.14, "conduction_offset_eV": 0.17, "work_of_separation_J_per_m2": 0.71, "shortest_distance_across_A": 2.45, "interface_dipole_eV": 0.0, "alignment": "straddling (type I), with the lower conduction edge in OsSb₂ and the higher valence edge in OsSb₂"}, "standard_errors": {}, "definitions": {"valence_offset_eV": "The film's valence edge less the substrate's.", "conduction_offset_eV": "The film's conduction edge less the substrate's.", "work_of_separation_J_per_m2": "The energy to part the interface into two relaxed slabs, with the film still strained.", "shortest_distance_across_A": "The shortest distance between an atom of the substrate and one of the film.", "interface_dipole_eV": "How far joining raises the film's levels against the substrate's, from where a common vacuum level puts them."}, "search": ["the learned potential PET-MAD, with D3's dispersion, relaxed 32 placings, and has a work of separation of 0.80 J/m² for this one", "OsSb₂ ends, before relaxing and in one cell of its face, in Sb, Os at 0.9 Å, Sb at 1.9 Å", "CdS ends, before relaxing and in one cell of its face, in Cd₂S₂, Cd₂S₂ at 2.1 Å"], "other_endings": [], "bonding": "shortest distance across 2.45 Å (S–Os, the film's atom first); contacts within 1.17 times their covalent radii and 0.7 Å of both atoms' shortest: S–Os 3.1 per nm² at 2.45–2.70 Å, S–Sb 1.0 per nm² at 2.49 Å, Cd–Os 1.0 per nm² at 2.68 Å, Cd–Sb 3.1 per nm² at 2.71–2.87 Å", "structure": {"cell_A": [[3.226, 5.95, 0.0], [-12.902, 5.95, 0.0], [0.0, 0.0, 53.76]], "symbols": "Sb Os Sb Sb Os Sb Sb Os Sb Sb Os Sb Sb Os Sb Sb Os Sb Sb Os Sb Sb Os Sb Sb Os Sb Sb Os Sb Sb Os Sb Sb Os Sb Sb Os Sb Sb Os Sb Sb Os Sb Sb Os Sb Sb Os Sb Sb Os Sb Sb Os Sb Sb Os Sb Sb Os Sb Sb Os Sb Sb Os Sb Sb Os Sb Sb Os Sb Sb Os Sb Sb Os Sb Sb Os Sb Sb Os Sb Sb Os Sb Sb Os Sb Sb Os Sb Sb Os Sb Sb Os Sb Sb Os Sb Cd Cd S S Cd Cd S S Cd Cd S S Cd Cd S S Cd Cd S S Cd Cd S S Cd Cd S S Cd Cd S S Cd Cd S S Cd Cd S S Cd Cd S S Cd Cd S S Cd Cd S S Cd Cd S S Cd Cd S S Cd Cd S S Cd Cd S S Cd Cd S S", "substrate_atoms": 105, "positions_from_the_learned_potential_A": [[-8.07, 10.1, 6.52], [-9.68, 5.86, 7.76], [-8.07, 7.85, 8.48], [-9.68, 10.8, 10.06], [-8.07, 8.91, 10.96], [-9.68, 7.03, 11.91], [-8.06, 10.0, 13.37], [-9.68, 5.95, 14.32], [-8.06, 7.85, 15.26], [-9.68, 10.82, 16.72], [-8.06, 8.93, 17.67], [-9.68, 7.03, 18.62], [-8.06, 10.0, 20.07], [-9.68, 5.95, 21.02], [-8.06, 7.85, 21.97], [-9.68, 10.82, 23.42], [-8.07, 8.93, 24.36], [-9.67, 7.03, 25.33], [-8.09, 10.06, 26.71], [-9.76, 5.98, 27.73], [-8.13, 7.94, 28.53], [-8.07, 4.15, 6.52], [-6.45, 5.86, 7.76], [-4.84, 7.85, 8.48], [-9.68, 4.85, 10.06], [-4.84, 8.91, 10.96], [-6.45, 7.03, 11.91], [-8.06, 4.05, 13.37], [-6.45, 5.95, 14.32], [-4.84, 7.85, 15.26], [-9.68, 4.87, 16.72], [-4.84, 8.93, 17.67], [-6.45, 7.03, 18.62], [-8.06, 4.05, 20.07], [-6.45, 5.95, 21.02], [-4.84, 7.85, 21.97], [-9.68, 4.87, 23.42], [-4.85, 8.94, 24.38], [-6.46, 7.04, 25.31], [-8.08, 4.09, 26.82], [-6.49, 6.04, 27.74], [-4.81, 7.83, 28.63], [-4.84, 4.15, 6.52], [-3.23, 5.86, 7.76], [-1.61, 7.85, 8.48], [-6.45, 4.85, 10.06], [-4.84, 2.96, 10.96], [-3.23, 7.03, 11.91], [-4.84, 4.05, 13.37], [-3.23, 5.95, 14.32], [-1.61, 7.85, 15.26], [-6.45, 4.87, 16.72], [-4.84, 2.98, 17.67], [-3.23, 7.03, 18.62], [-4.84, 4.05, 20.07], [-3.23, 5.95, 21.02], [-1.61, 7.85, 21.97], [-6.45, 4.87, 23.42], [-4.84, 2.99, 24.4], [-3.23, 7.05, 25.3], [-4.84, 4.19, 26.77], [-3.2, 6.01, 27.68], [-1.55, 7.85, 28.44], [1.61, 4.15, 6.52], [-9.68, 11.81, 7.76], [-11.29, 7.85, 8.48], [-0.0, 4.85, 10.06], [-11.29, 8.91, 10.96], [0.0, 1.08, 11.91], [1.61, 4.05, 13.37], [0.0, 0.0, 14.32], [-11.29, 7.85, 15.26], [0.0, 4.87, 16.72], [1.61, 2.98, 17.67], [0.0, 1.08, 18.62], [1.61, 4.05, 20.07], [0.0, 0.0, 21.02], [-11.29, 7.85, 21.97], [0.0, 4.87, 23.42], [-11.28, 8.93, 24.38], [0.0, 1.1, 25.27], [1.65, 4.02, 26.83], [0.02, 0.07, 27.56], [-11.36, 7.85, 28.78], [-1.62, 4.15, 6.52], [-0.0, 5.86, 7.76], [-1.61, 1.9, 8.48], [-3.23, 4.85, 10.06], [-1.62, 2.96, 10.96], [-0.0, 7.03, 11.91], [-1.61, 4.05, 13.37], [0.0, 5.95, 14.32], [-1.61, 1.9, 15.26], [-3.23, 4.87, 16.72], [-1.61, 2.98, 17.67], [-0.0, 7.03, 18.62], [-1.61, 4.05, 20.07], [0.0, 5.95, 21.02], [-1.61, 1.9, 21.97], [-3.23, 4.87, 23.42], [-1.63, 2.99, 24.38], [0.01, 7.02, 25.32], [-1.62, 4.08, 26.79], [0.04, 5.93, 27.72], [-1.51, 1.87, 28.61], [0.67, 6.38, 46.6], [-2.34, 4.08, 46.61], [0.03, 4.11, 47.24], [-3.96, 2.34, 47.2], [-2.04, 8.04, 45.07], [0.69, 3.02, 45.08], [-3.23, 5.77, 44.97], [-0.67, 0.84, 44.98], [1.16, 6.51, 42.86], [-2.55, 4.51, 42.88], [-0.03, 4.26, 42.95], [-3.87, 2.33, 42.93], [-2.03, 8.02, 40.83], [0.65, 3.06, 40.83], [-3.26, 5.79, 40.83], [-0.61, 0.85, 40.83], [1.19, 6.53, 38.74], [-2.57, 4.55, 38.74], [-0.04, 4.3, 38.73], [-3.84, 2.34, 38.74], [-2.03, 8.02, 36.64], [0.65, 3.06, 36.64], [-3.26, 5.79, 36.64], [-0.61, 0.85, 36.64], [1.28, 6.36, 34.58], [-2.36, 4.43, 34.68], [0.13, 4.15, 34.33], [-3.7, 2.25, 34.65], [-2.26, 7.9, 32.92], [0.77, 3.17, 31.82], [-3.21, 5.64, 32.59], [-0.46, 0.98, 32.52], [0.72, 6.95, 31.16], [-2.9, 4.99, 30.14], [-0.17, 4.89, 30.11], [-4.32, 2.73, 30.74], [-5.78, 9.35, 46.6], [-8.79, 7.06, 46.61], [-6.42, 7.08, 47.24], [-10.41, 5.32, 47.2], [-8.49, 11.01, 45.07], [-5.76, 5.99, 45.08], [-9.68, 8.74, 44.97], [-7.12, 3.81, 44.98], [-5.29, 9.48, 42.86], [-9.0, 7.49, 42.88], [-6.48, 7.23, 42.95], [-10.32, 5.3, 42.93], [-8.48, 10.99, 40.83], [-5.8, 6.03, 40.83], [-9.72, 8.76, 40.83], [-7.06, 3.83, 40.83], [-5.26, 9.5, 38.74], [-9.03, 7.52, 38.74], [-6.49, 7.28, 38.73], [-10.29, 5.31, 38.74], [-8.48, 10.99, 36.64], [-5.8, 6.03, 36.64], [-9.72, 8.76, 36.64], [-7.06, 3.83, 36.64], [-5.59, 9.48, 34.86], [-9.15, 7.46, 34.6], [-6.61, 7.2, 34.52], [-10.49, 5.33, 34.41], [-8.5, 10.99, 32.09], [-5.68, 5.81, 32.6], [-9.65, 8.74, 32.43], [-7.16, 3.76, 33.0], [-4.91, 9.5, 30.76], [-8.55, 6.95, 31.1], [-6.55, 5.5, 30.13], [-10.09, 5.09, 30.14]], "relaxed_positions_A": [[-8.07, 10.1, 6.52], [-9.68, 5.86, 7.76], [-8.07, 7.85, 8.48], [-9.68, 10.8, 10.06], [-8.07, 8.91, 10.96], [-9.68, 7.03, 11.91], [-8.06, 10.0, 13.37], [-9.68, 5.95, 14.32], [-8.06, 7.85, 15.26], [-9.68, 10.82, 16.72], [-8.06, 8.93, 17.67], [-9.68, 7.03, 18.62], [-8.06, 10.0, 20.07], [-9.68, 5.95, 21.02], [-8.06, 7.85, 21.97], [-9.68, 10.82, 23.42], [-8.07, 8.92, 24.35], [-9.67, 7.03, 25.32], [-8.07, 10.05, 26.7], [-9.75, 5.99, 27.67], [-8.13, 7.94, 28.55], [-8.07, 4.15, 6.52], [-6.45, 5.86, 7.76], [-4.84, 7.85, 8.48], [-9.68, 4.85, 10.06], [-4.84, 8.91, 10.96], [-6.45, 7.03, 11.91], [-8.06, 4.05, 13.37], [-6.45, 5.95, 14.32], [-4.84, 7.85, 15.26], [-9.68, 4.87, 16.72], [-4.84, 8.93, 17.67], [-6.45, 7.03, 18.62], [-8.06, 4.05, 20.07], [-6.45, 5.95, 21.02], [-4.84, 7.85, 21.97], [-9.68, 4.87, 23.42], [-4.84, 8.94, 24.37], [-6.45, 7.04, 25.32], [-8.08, 4.07, 26.82], [-6.48, 6.05, 27.73], [-4.81, 7.81, 28.66], [-4.84, 4.15, 6.52], [-3.23, 5.86, 7.76], [-1.61, 7.85, 8.48], [-6.45, 4.85, 10.06], [-4.84, 2.96, 10.96], [-3.23, 7.03, 11.91], [-4.84, 4.05, 13.37], [-3.23, 5.95, 14.32], [-1.61, 7.85, 15.26], [-6.45, 4.87, 16.72], [-4.84, 2.98, 17.67], [-3.23, 7.03, 18.62], [-4.84, 4.05, 20.07], [-3.23, 5.95, 21.02], [-1.61, 7.85, 21.97], [-6.45, 4.87, 23.42], [-4.83, 2.98, 24.4], [-3.23, 7.04, 25.3], [-4.84, 4.18, 26.78], [-3.2, 6.0, 27.68], [-1.56, 7.82, 28.49], [1.61, 4.15, 6.52], [-9.68, 11.81, 7.76], [-11.29, 7.85, 8.48], [-0.0, 4.85, 10.06], [-11.29, 8.91, 10.96], [0.0, 1.08, 11.91], [1.61, 4.05, 13.37], [0.0, 0.0, 14.32], [-11.29, 7.85, 15.26], [0.0, 4.87, 16.72], [1.61, 2.98, 17.67], [0.0, 1.08, 18.62], [1.61, 4.05, 20.07], [0.0, 0.0, 21.02], [-11.29, 7.85, 21.97], [0.0, 4.87, 23.42], [-11.28, 8.93, 24.37], [0.0, 1.09, 25.28], [1.63, 4.0, 26.82], [0.01, 0.05, 27.56], [-11.33, 7.82, 28.78], [-1.62, 4.15, 6.52], [-0.0, 5.86, 7.76], [-1.61, 1.9, 8.48], [-3.23, 4.85, 10.06], [-1.62, 2.96, 10.96], [0.0, 7.03, 11.91], [-1.61, 4.05, 13.37], [0.0, 5.95, 14.32], [-1.61, 1.9, 15.26], [-3.23, 4.87, 16.72], [-1.61, 2.98, 17.67], [0.0, 7.03, 18.62], [-1.61, 4.05, 20.07], [0.0, 5.95, 21.02], [-1.61, 1.9, 21.97], [-3.23, 4.87, 23.42], [-1.62, 2.98, 24.38], [0.01, 7.02, 25.33], [-1.61, 4.07, 26.79], [0.04, 5.93, 27.69], [-1.53, 1.87, 28.63], [0.65, 6.36, 46.65], [-2.36, 4.07, 46.66], [0.01, 4.09, 47.29], [-3.98, 2.33, 47.25], [-2.06, 8.02, 45.12], [0.67, 3.0, 45.13], [-3.25, 5.75, 45.02], [-0.69, 0.82, 45.03], [1.14, 6.49, 42.91], [-2.57, 4.5, 42.93], [-0.05, 4.24, 43.0], [-3.89, 2.32, 42.98], [-2.05, 8.0, 40.88], [0.63, 3.04, 40.88], [-3.29, 5.78, 40.88], [-0.63, 0.84, 40.88], [1.17, 6.52, 38.79], [-2.59, 4.53, 38.79], [-0.06, 4.29, 38.78], [-3.86, 2.32, 38.79], [-2.05, 8.0, 36.69], [0.63, 3.04, 36.69], [-3.29, 5.78, 36.69], [-0.63, 0.84, 36.69], [1.24, 6.38, 34.62], [-2.41, 4.44, 34.69], [0.09, 4.16, 34.42], [-3.75, 2.26, 34.68], [-2.3, 7.91, 32.92], [0.74, 3.18, 31.92], [-3.24, 5.64, 32.62], [-0.44, 0.97, 32.62], [0.79, 6.87, 31.18], [-2.93, 4.97, 30.14], [-0.17, 4.82, 30.15], [-4.28, 2.67, 30.79], [-5.8, 9.34, 46.65], [-8.81, 7.04, 46.66], [-6.44, 7.07, 47.29], [-10.43, 5.3, 47.25], [-8.51, 11.0, 45.12], [-5.78, 5.98, 45.13], [-9.71, 8.73, 45.02], [-7.15, 3.8, 45.03], [-5.31, 9.47, 42.91], [-9.02, 7.47, 42.93], [-6.5, 7.22, 43.0], [-10.34, 5.29, 42.98], [-8.5, 10.98, 40.88], [-5.82, 6.02, 40.88], [-9.74, 8.75, 40.88], [-7.08, 3.81, 40.88], [-5.28, 9.49, 38.79], [-9.05, 7.51, 38.79], [-6.51, 7.26, 38.78], [-10.31, 5.3, 38.79], [-8.5, 10.98, 36.69], [-5.82, 6.02, 36.69], [-9.74, 8.75, 36.69], [-7.08, 3.81, 36.69], [-5.6, 9.46, 34.88], [-9.14, 7.46, 34.63], [-6.6, 7.18, 34.55], [-10.49, 5.33, 34.49], [-8.5, 10.96, 32.18], [-5.72, 5.86, 32.51], [-9.67, 8.73, 32.49], [-7.19, 3.8, 33.02], [-4.98, 9.48, 30.79], [-8.57, 6.92, 31.11], [-6.55, 5.38, 30.08], [-10.15, 5.08, 30.18]], "largest_force_eV_per_A": 0.125}, "notes_on_the_results": {"warnings": ["The joined cell has rearranged, moving an atom of S in CdS by 1.9 Å, and another search could end elsewhere."]}, "run_times": ["structure search with the learned potential PET-MAD and D3 (177 atoms): 228 s on 16 vCPUs (AMD EPYC).", "r²SCAN+rVV10 potentials and edges of a bulk crystal in our DFT code, 2 runs (4 to 6 atoms): 4 to 5 s each on 16 vCPUs (AMD EPYC, Intel Xeon).", "HSE06 band edges of a bulk crystal in our DFT code, 2 runs (4 to 6 atoms): 11 to 23 s each on 16 vCPUs (AMD EPYC, Intel Xeon).", "r²SCAN+rVV10 relaxation of a slab in our DFT code, 3 runs (72 to 177 atoms): 45 to 1,862 s each on 16 vCPUs (AMD EPYC).", "r²SCAN+rVV10 single point of a slab in our DFT code, 3 runs (72 to 177 atoms): 47 to 486 s each on 16 vCPUs (AMD EPYC, Intel Xeon)."]}